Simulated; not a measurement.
{"property": "how strain changes a point defect's energies", "host": "α-quartz", "formula": "SiO2", "defect": "C on a site of Si paired with an interstitial H", "symbol": "C_Si–H_i", "method": "Plane-wave PAW DFT, in a supercell of 144 sites with one k-point away from Γ, Gaussian smearing of 0.01 eV and no symmetry, at 0 K and without vibrations, dispersion or spin–orbit coupling. Each charge starts from its own lowest site, structure and spin, which a search of many sites, rebonded shapes and random moves had found in r²SCAN and HSE06, without strain and with an older build. HSE06 relaxed the atoms to 0.005 eV/Å without strain, and to 0.01 at each strain of the series. DD-r²SCAN and r²SCAN each moved the atoms again, without strain. Each method has its own lattice and elastic constants, and its cutoff's middle is 510 eV in HSE06, 570 eV in DD-r²SCAN and 570 eV in r²SCAN. DD-r²SCAN is a dielectric-dependent global hybrid on r²SCAN, whose 41.7% of exact exchange is the inverse of r²SCAN's optical permittivity. G₀W₀ gives only the slope of the host's gap, on r²SCAN's orbitals and lattice and among 4×4×2 k-points, and warned that its gap or screening isn't converged. Each relaxed cell was searched for lower electronic states. A strained one starts from the unstrained structure and magnetic order, so another form may come lower under strain. Dipoles come from the stress less the perfect supercell's, averaged over the defect's own symmetry. Charged formation energies have Kumagai and Oba's correction, with r²SCAN's static permittivity and its slope in the strain. Their dipoles take the band edge's own slope, in place of the program's estimated offset.", "known_error": "Against measurements, and as a share of their mean size, HSE06 missed the volumes of 12 dopants in Si, Ge, GaAs and diamond by 20% on average, the pressure shifts of 16 levels in Si, Ge, GaAs and InP by 19%, and the traceless dipoles of 6 defects in Si and diamond by 26%, with every clear sign right. Most of those levels' shifts are largely the band's own. No other host was checked, and so no oxide or nitride.", "definitions": "Strain and stress are positive in tension. The conventional cell's a lies along x and its b in the plane of x and y, and tensors are listed as xx, yy, zz, yz, xz and xy. The elastic dipole is minus the formation energy's slope in the strain, with the atoms' chemical potentials fixed. The relaxation volume is that energy's slope in the pressure, where 1 Å³ is 6.24 meV/GPa. It's the crystal's change of volume at a fixed number of sites. An atom's listed neighbours are only its nearest, and may leave out bonds that are over about a tenth longer. A charged defect's values depend on where its electrons go, and have the Fermi level tied to the valence band's top unless they name the conduction band. Where a strain splits either edge, dipoles and slopes take its mean, while the series takes the highest valence state and the lowest conduction one. Under biaxial strain the crystal is a film on the named plane with a free face, and under uniaxial stress a bar along the named direction with free sides, both by linear elasticity. Slopes are for the printed orientation under each equivalent plane or direction. The series takes at each sign the one that lowers the energy most, as if the defect could turn. Each charge is oriented and turned by itself, so the difference of two charges' printed slopes needn't be a level's. The values hold only for the printed form and its copies under the host's symmetry. Any form on an unlike site or along an unlike bond wasn't strained, though it can lie close in energy and have slopes of the other sign.", "notes": ["In this host relaxation volumes, and the slopes that follow from them, can depend on the supercell's size. In r²SCAN a larger supercell changed 5 of 14 tested states' relaxation volumes in this host by 12 to 26%.", "A charged state's volume from the pressure series' energies is rough in this host. A level that involves a strongly relaxed state can depend on the cell. "], "host_crystal": {"space_group": "P3_221", "a_b_c_Å": {"HSE06": [4.982, 4.982, 5.467], "DD-r²SCAN": [4.904, 4.904, 5.392], "r²SCAN": [4.919, 4.919, 5.416]}, "volume_per_atom_Å3": {"HSE06": 13.06, "DD-r²SCAN": 12.48, "r²SCAN": 12.61}, "bulk_modulus_GPa": {"HSE06": 32, "DD-r²SCAN": 36, "r²SCAN": 38}, "elastic_constants_in_HSE06_GPa": {"C11": 87, "C12": -3, "C13": 7, "C14": 20, "C24": -20, "C33": 94, "C44": 55, "C56": 20, "C66": 45}, "band_gap_eV": {"HSE06": 7.7, "DD-r²SCAN": 10.63, "r²SCAN": 6.61}, "gap_under_pressure_meV_per_GPa": {"HSE06": 105.0, "DD-r²SCAN": 129.0, "r²SCAN": 93.1, "G₀W₀": 77.2}, "dipole_to_add_per_unit_charge_for_the_conduction_band_in_HSE06_eV": [3.5, 3.5, 3.0, 0.0, 0.0, 0.0]}, "states": [{"charge": 1, "net_spin_μB": 0, "structure_in_HSE06": {"point_group_within_0.1_Å": "1", "in_words": "One C has 3 O at 1.27 to 1.28 Å, and lies 0.69 Å from a site of Si, which in the perfect crystal has 4 neighbours at a mean 1.61 Å. One H lies between the sites, with 1 O at 0.96 Å. The host's other largest moves are O by 0.39 Å, O by 0.34 Å, O by 0.33 Å and O by 0.33 Å.", "nearest_atoms_Å": ["C -1.24 -0.22 0.78", "H 1.23 0.30 -0.72", "O 0.41 0.78 -0.91", "O -1.73 -0.93 -0.15", "O -0.24 -0.60 1.49", "O -1.80 0.89 1.04", "O -2.29 3.46 1.19"]}, "Bader_charges_and_volumes_in_HSE06": "C +2.51 e and 2.5 Å³; H +0.62 e and 2.3 Å³; the perfect host's O -1.68 e and 18.2 Å³; the perfect host's Si +3.35 e and 2.7 Å³", "elastic_dipole_eV": {"HSE06": [-3.5, -4.4, -3.2, -3.1, -3.1, 3.8], "DD-r²SCAN": [-3.5, -4.6, -3.0, -3.1, -3.0, 3.1], "r²SCAN": [-3.1, -4.1, -2.4, -3.0, -3.1, 2.8]}, "relaxation_volume_Å3": {"HSE06": -18.8, "DD-r²SCAN": -16.6, "r²SCAN": -13.7}, "relaxation_volume_with_the_Fermi_level_at_the_conduction_band_Å3": {"HSE06": -1.9, "DD-r²SCAN": 4.1, "r²SCAN": 1.2}, "slopes_of_the_formation_energy": {"meV_per_%_of_biaxial_strain": {"(0 0 1)": {"HSE06": 75, "DD-r²SCAN": 76, "r²SCAN": 66}}, "meV_per_%_of_strain_under_uniaxial_stress": {"[1 0 0]": {"HSE06": 19, "DD-r²SCAN": 13, "r²SCAN": 11}, "[1 1 0]": {"HSE06": 0, "DD-r²SCAN": 0, "r²SCAN": -2}, "[0 1 0]": {"HSE06": 88, "DD-r²SCAN": 84, "r²SCAN": 74}}}}, {"charge": -1, "net_spin_μB": 0, "structure_in_HSE06": {"point_group_within_0.1_Å": "1", "in_words": "One C has 1 H at 1.09 Å and 3 O at 1.39 to 1.40 Å, and lies 0.44 Å from a site of Si, which in the perfect crystal has 4 neighbours at a mean 1.61 Å. One H has 1 C at 1.09 Å, and lies 0.65 Å from a site of Si, which in the perfect crystal has 4 neighbours at a mean 1.61 Å. One O lies between the sites, with 1 Si at 1.54 Å and 1 H at 1.68 Å. A site of O, which in the perfect crystal has 2 neighbours at a mean 1.61 Å, is empty, with 1 H at 0.96 Å, 1 Si at 1.78 Å and 1 C at 2.05 Å from its middle. The host's other largest moves are O by 0.68 Å, O by 0.57 Å, O by 0.53 Å and O by 0.49 Å.", "nearest_atoms_Å": ["C -0.82 -0.52 1.12", "H -0.25 -0.03 0.33", "O 0.71 0.29 -1.02", "O -1.71 0.35 1.76", "O -1.58 -1.56 0.57", "O 0.08 -1.00 2.07", "Si 0.93 1.80 -1.22", "O 2.41 2.15 -1.84", "O 3.20 3.37 -3.98"]}, "Bader_charges_and_volumes_in_HSE06": "C +1.57 e and 4.8 Å³; H +0.26 e and 3.5 Å³; O -1.60 e and 21.2 Å³", "elastic_dipole_eV": {"HSE06": [-0.4, -1.4, 0.3, -6.3, -1.4, 2.1], "DD-r²SCAN": [-0.8, -1.3, 1.1, -6.7, -2.2, 0.8], "r²SCAN": [-0.7, -0.9, 1.3, -6.5, -2.6, 0.6]}, "relaxation_volume_Å3": {"HSE06": -2.8, "DD-r²SCAN": -2.0, "r²SCAN": -1.1}, "relaxation_volume_with_the_Fermi_level_at_the_conduction_band_Å3": {"HSE06": -19.6, "DD-r²SCAN": -22.7, "r²SCAN": -16.0}, "slopes_of_the_formation_energy": {"meV_per_%_of_biaxial_strain": {"(0 0 1)": {"HSE06": 19, "DD-r²SCAN": 23, "r²SCAN": 19}}, "meV_per_%_of_strain_under_uniaxial_stress": {"[1 0 0]": {"HSE06": -20, "DD-r²SCAN": -21, "r²SCAN": -16}, "[1 1 0]": {"HSE06": 0, "DD-r²SCAN": 9, "r²SCAN": 6}, "[0 1 0]": {"HSE06": 46, "DD-r²SCAN": 41, "r²SCAN": 34}}}}], "levels": [{"transition": "(+1/-1)", "above_the_valence_band_eV": {"HSE06": 4.91, "DD-r²SCAN": 6.72, "r²SCAN": 4.06}, "growth_of_its_distance_from_the_valence_band_meV_per_GPa": {"HSE06": 50, "DD-r²SCAN": 46, "r²SCAN": 40}, "growth_of_its_distance_from_the_conduction_band_meV_per_GPa": {"HSE06": 55, "DD-r²SCAN": 83, "r²SCAN": 54}}], "agreement_of_the_methods": "Each of the defect's volumes and slopes has 3 methods. Of the 13 that aren't close to zero, they differ on the sign of 2 (the volume of the charge +1 at the conduction band and the uniaxial slope for the charge -1 on [1 1 0]), and their range is a median 27% of the largest size. They agree on the order of the charges' volumes.", "series_in_HSE06": {"hydrostatic_pressure": {"volume_change_%": [-1.5, 0.0, 1.5], "pressure_GPa": [0.52, 0.0, -0.45], "band_gap_eV": [7.754, 7.702, 7.649], "charge_+1": {"change_in_formation_energy_meV": [-55, 0, 62], "the_same_at_the_conduction_band_meV": [-3, 0, 9], "mean_distance_from_C_to_its_3_nearest_O_Å": [1.275, 1.275, 1.276], "mean_distance_from_H_to_its_1_nearest_O_Å": [0.963, 0.963, 0.963]}, "charge_-1": {"change_in_formation_energy_meV": [-8, 0, 8], "mean_distance_from_C_to_its_1_nearest_H_Å": [1.092, 1.093, 1.094], "mean_distance_from_H_to_its_1_nearest_C_Å": [1.092, 1.093, 1.094]}, "(+1/-1)_above_the_valence_band_eV": [4.932, 4.909, 4.882]}, "biaxial_strain_on_(0 0 1)": {"strain_%": [-2.0, -1.0, 0.0, 1.0, 2.0], "stress_GPa": [-1.82, -0.88, 0.0, 0.78, 1.53], "volume_change_per_unit_strain": 1.85, "band_gap_eV": [7.834, 7.768, 7.702, 7.633, 7.55], "rise_of_the_valence_top_beyond_its_mean_slope_meV": [-1, -1, 0, 4, 21], "charge_+1": {"change_in_formation_energy_meV": [-149, -74, 0, 80, 179], "the_same_at_the_conduction_band_meV": [-17, -8, 0, 10, 27], "mean_distance_from_C_to_its_3_nearest_O_Å": [1.274, 1.275, 1.275, 1.276, 1.277], "mean_distance_from_H_to_its_1_nearest_O_Å": [0.964, 0.964, 0.963, 0.963, 0.962]}, "charge_-1": {"change_in_formation_energy_meV": [-55, -23, 0, 17, 34], "mean_distance_from_C_to_its_1_nearest_H_Å": [1.089, 1.091, 1.093, 1.094, 1.095], "mean_distance_from_H_to_its_1_nearest_C_Å": [1.089, 1.091, 1.093, 1.094, 1.095]}, "(+1/-1)_above_the_valence_band_eV": [4.955, 4.934, 4.909, 4.877, 4.836]}, "uniaxial_stress_along_[1 0 0]_unless_another_is_named": {"strain_%": [-1.0, 0.0, 1.0], "stress_GPa": [-0.8, 0.0, 0.8], "volume_change_per_unit_strain": 0.89, "band_gap_eV": [7.733, 7.702, 7.657], "rise_of_the_valence_top_beyond_its_mean_slope_meV": [0, 0, 13], "charge_+1": {"direction": ["[0 1 0]", null, "[1 1 0]"], "change_in_formation_energy_meV": [-85, 0, 10], "the_same_at_the_conduction_band_meV": [-55, 0, -36], "mean_distance_from_C_to_its_3_nearest_O_Å": [1.275, 1.275, 1.275], "mean_distance_from_H_to_its_1_nearest_O_Å": [0.963, 0.963, 0.963]}, "charge_-1": {"direction": ["[0 1 0]", null, "[1 0 0]"], "change_in_formation_energy_meV": [-42, 0, -34], "mean_distance_from_C_to_its_1_nearest_H_Å": [1.093, 1.093, 1.092], "mean_distance_from_H_to_its_1_nearest_C_Å": [1.093, 1.093, 1.092]}, "(+1/-1)_above_the_valence_band_eV": [4.93, 4.909, 4.887]}}, "run_times": ["HSE06 relaxation and search for lower states of the perfect supercell, in the DFT code (144 atoms): 24 s on one H200.", "HSE06 relaxation and search for lower states, in the DFT code, 2 runs (145 atoms): 1,342 to 1,363 s each on 8 vCPUs (AMD EPYC 9755).", "HSE06 relaxations and searches for lower states under strain of the perfect supercell, in the DFT code, 2 runs (144 atoms): 36 to 37 s each on one H100.", "HSE06 relaxations and searches for lower states under strain of the perfect supercell, in the DFT code, 3 runs (144 atoms): 38 to 68 s each on one H200.", "HSE06 relaxations and searches for lower states under strain, in the DFT code, 2 runs (145 atoms): 7,835 to 8,322 s each on 8 vCPUs (Intel Xeon).", "DD-r²SCAN relaxation and search for lower states of the perfect supercell, in the DFT code (144 atoms): 47 s on one H200.", "DD-r²SCAN relaxation and search for lower states, in the DFT code, 2 runs (145 atoms): 755 to 1,782 s each on 16 vCPUs (AMD EPYC, AMD EPYC 9755).", "r²SCAN relaxation and search for lower states of the perfect supercell, in the DFT code (144 atoms): 97 s on 8 vCPUs (AMD EPYC).", "r²SCAN relaxation and search for lower states, in the DFT code, 2 runs (145 atoms): 132 to 133 s each on 8 vCPUs (Intel Xeon)."]}